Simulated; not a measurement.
{"formula": "Ra(OH)2·H2O", "space_group": "Pmc2_1", "property": "Bader charges", "method": {"name": "r²SCAN+rVV10, with Bader's analysis of the density", "program": "our DFT code", "known_error": "In our tests on over 100 crystals, our DFT code's and VASP's mean charges of an element differed by 0.01 e in the median, and by about 0.3 e at most, in perchlorates, where our DFT code's match a calculation with all the electrons."}, "notes": ["Sites are numbered by element in the order of the structure's list, and are given only where an element's atoms differ by 0.05 e or more.", "A Bader charge is not an oxidation state: in a salt it's usually smaller, and in an alloy it also counts how the atoms share the space.", "Our own script averages the atoms' charges, and gives any maximum of the density on a bond between two like atoms of a non-metal or metalloid to those atoms.", "The values leave out spin–orbit coupling.", "The remaining notes are on the crystal's structure and ground state.", "Nearly all the compounds of Ra from which the hull is built are copies of like elements' compounds, so a missing competing phase is likelier than usual.", "The gap in r²SCAN+rVV10 is typically 20 to 30% too narrow, by our tests.", "With spin–orbit coupling a gap in r²SCAN+rVV10 is usually too narrow, so it needn't be nearer the real one than the gap without."], "structure": {"cell": {"a": 4.039, "b": 6.372, "c": 6.823}, "sites": [["Ra", "2a", 0, 0.16, 0], ["O", "2a", 0, 0.2941, 0.405], ["O", "2b", 0.5, 0.0574, 0.7177], ["O", "2b", 0.5, 0.4867, 0.0441], ["H", "2b", 0.5, 0.1834, 0.6383], ["H", "2b", 0.5, 0.4925, 0.1857], ["H", "4c", 0.1966, 0.3695, 0.4612]], "relaxed_in": "r²SCAN+rVV10", "starting_structure": "a guess, made by putting other elements into another crystal's structure, with its cell estimated from like compounds, by learned potentials and a fit to DFT's volumes"}, "values": {"mean_charges_e": {"Ra": 1.67, "O": -1.33, "H": 0.58}, "charges_of_unlike_sites_e": {"H1": 0.53, "H2": 0.54, "H3": 0.63}, "mean_basin_volumes_Å3": {"Ra": 27.7, "O": 17.3, "H": 2.1}}, "ground_state": {"method": "r²SCAN+rVV10", "program": "our DFT code", "energy_above_hull_meV_per_atom": 0, "magnetic_order": "none"}, "run_times": {"this_property": ["Our DFT code, r²SCAN+rVV10 single point with Bader charges (16 atoms, 224 k-points): 60 s on 4 vCPUs (Intel Xeon)."]}}